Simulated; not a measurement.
{"formula": "SrAlCmO4", "space_group": "I4mm", "property": "magnetic ordering temperature, exchange couplings and magnons", "method": {"name": "r²SCAN fit to collinear orders' energies, with a classical Monte Carlo", "program": "The DFT code and UppASD 6.0.2", "known_error": "Our tests had too few crystals with such spins to give its error."}, "notes": ["The couplings are from the energies of collinear orders, with the relaxed crystal held. 14 runs were made, in cells of up to 28 atoms. The k-meshes have 36 to 75 points.", "The Curie–Weiss temperature is much rougher than an ordering temperature, and can have the wrong sign where couplings compete.", "With the same couplings, quantum spins S would have mean-field and Curie–Weiss temperatures (S + 1)/S times as large as these classical ones.", "The remaining notes are on the crystal's structure and ground state.", "Nearly all the compounds of Cm from which the hull is built are copies of like elements' compounds, so a missing competing phase is likelier than usual.", "The gap in r²SCAN is typically 20 to 30% too narrow, by our tests.", "With spin–orbit coupling a gap in r²SCAN is usually too narrow, so it needn't be nearer the real one than the gap without.", "r²SCAN can choose the wrong magnetic order, or give one to a crystal that really has none."], "caution": "Some of these results are doubtful; see the notes after them.", "values": {"neel_temperature_K": null}, "structure": {"cell": {"a": 3.731, "c": 12.317}, "sites": [["Sr", "2a", 0, 0, 0], ["Al", "2a", 0, 0, 0.3595], ["Cm", "2a", 0, 0, 0.7156], ["O", "2a", 0, 0, 0.1955], ["O", "2a", 0, 0, 0.5213], ["O", "4b", 0, 0.5, 0.3496]], "relaxed_in": "r²SCAN", "starting_structure": "a guess, made by putting other elements into another crystal's structure, with its cell estimated from like compounds, by learned potentials and a fit to DFT's volumes"}, "ground_state": {"method": "r²SCAN", "program": "dft", "energy_above_hull_meV_per_atom": 3, "magnetic_order": "antiferromagnetic"}, "notes_on_the_results": {"notes": ["Because of the f moments of Cm, none of the figures below is given as a value.", "They are fitted to E = −Σ J e·e over pairs of unit vectors, so a positive J favours parallel spins. There are 4 couplings, out to 7.5 Å, which take in those of longer bonds. The fit misses the energies by 0.01 meV per spin, where those energies span 10 meV per spin. The spins are Cm 7.0 μB, by the orders' net moments. Spin–orbit coupling is left out, and the functional describes the f moments of Cm badly, so what follows may be far from the truth.", "The chief couplings in meV, each with the first atom's number of such neighbours and how their spins lie: Cm–Cm −2.51 (4 at 3.73 Å, opposed), +0.16 (4 at 5.28 Å, parallel), −0.01 (8 at 6.70 Å, half opposed), −0.01 (4 at 7.46 Å, parallel).", "All of one atom's couplings add up to: Cm +10.6 meV. In such a sum each counts as positive where it favours this order. In the model, parallel spins lie 10 meV per spin above this order, with the structure held.", "In the model this order is stable against every small turn, so no spiral, canting or other order lies lower.", "In a classical Monte Carlo (UppASD) it orders at 18 K, against 41 K in mean field. In one direction its order has next to no stiffness, since its layers or chains are hardly coupled or since couplings cancel, and a lone layer or chain of such spins never quite orders. So the Monte Carlo's figure is only an estimate: the temperature at which the order spreads across the finite sample that was simulated, or across one of its layers. Whether and where the real crystal orders would depend on its anisotropy and on quantum fluctuations, which are left out. The Curie–Weiss temperature is −37 K for these classical spins.", "Magnons, by UppASD's linear spin-wave theory without anisotropy: their band is 3.2 meV wide, and long waves travel at 1.2 km/s in the fastest direction. The long waves' speed in the slowest direction couldn't be settled."]}, "run_times": {"this_property": ["r²SCAN single point, 6 runs (14 atoms, spin-polarised): from 17 s (50 k-points) to 41 s (60 k-points) on 4 vCPUs (Intel Xeon), summing to 3.0 min.", "r²SCAN single point, 8 runs (28 atoms, spin-polarised): from 22 s (45 k-points) to 59 s (36 k-points) on 16 vCPUs (Intel Xeon), summing to 5.2 min.", "UppASD, classical Heisenberg Monte Carlo temperature scan with the model's ground state and spin waves (2 spins and 20 couplings per cell, supercells of some thousands of spins): 29 s on 16 vCPUs (AMD EPYC).", "Together these used 1.7 vCPU-hours."]}}